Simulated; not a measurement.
{"material": "I4/mcm CuAl₂(101) on Pnma SnS(100)", "family": "metals on semiconductors and insulators", "design": {"substrate": "SnS", "film": "CuAl2", "fit": 1}, "method": "One abrupt interface between two stoichiometric slabs in vacuum, at 0 K, with the film strained to the substrate. Indices are on the axes of each space group's standard setting. Each crystal was relaxed beforehand in r²SCAN+rVV10 in VASP. The learned potential PET-MAD ranked its faces and endings, and with D3 chose the arrangement, and but for magnetic metals and some other magnets set the film's thinning and inner displacements and each slab's far face, which DFT holds as they are. r²SCAN+rVV10 in our DFT code (PAW, 480 eV, dipole correction) relaxed up to 6 Å on each side of the interface, and the same atoms of each slab alone, for up to three pairs of endings. The values are those of the pair with the highest work of separation less the cost of its two cuts, which is the potential's less what the bare slabs gain in DFT. Band edges are those of the unstrained bulk crystals in HSE06, plus any spin–orbit shift, lined up by the atoms' potentials in each slab's middle, and followed to the interface along any field there. The spin–orbit shifts of SnS are from r²SCAN in VASP.", "check_against_measurements": {"summary": "The barriers were compared with published measurements on 249 pairs, whatever face was measured and with a pair's two barriers related by its measured gap, and were 0.45 eV off for electrons and 0.53 for holes (root mean square), with the largest misses on wide gaps. Their differences between two substrates under one metal beat predicting none, though for electrons only narrowly without the gaps of over 5 eV, but those between two metals on one substrate didn't: they were 0.44 eV off against 0.38, though 70% of those measured at 0.2 eV or more had the right sign. The works were compared with those of 62 pairs, mostly from liquid drops on ceramics or glass and then raised by 28% (the median by which the solid metals' calculated surface energies exceed their liquids' measured surface tensions), and were 0.76 J/m² too high on average, most of all on nitrides, SiC and diamond, and their differences were worse than predicting none (1.04 against 0.54 J/m²). The dipole is unchecked. Where two metals' barriers were calculated to differ by 0.65 eV or more, the measured difference was typically a third of that, so a ranking of metals is the calculation's, and may not hold in real contacts. The 25 electron barriers that were calculated at 0.6 eV or less, with 1.5 eV or more for holes, were 0.5 eV too low on average. About a fifth of the library was added after this comparison: most of its magnets, ordered alloys and semimetals, every crystal of over 24 atoms, and those with Pr, Nd or a noble gas. Eleven electron barriers with those metals, seven of them Cr's, were then 0.77 eV off, or 0.43 without Cr on BN, which was 2.2 eV too low. Three more were stopped unfinished.", "properties": {"electron barrier": {"bar": "missed, with an error in a change of substrate of 0.63 eV, against a bar of 0.40 and 1.31 for predicting no change", "least_change_taken_as_resolved": "0.65 eV"}, "hole barrier": {"bar": "missed, with an error in a change of substrate of 0.80 eV, against a bar of 0.40 and 1.71 for predicting no change", "least_change_taken_as_resolved": "0.8 eV"}}, "failed": {"a barrier's change between two metals on one substrate": "an error of 0.44 eV, against a bar of 0.40 and 0.38 for predicting no change", "work of separation": "an error in a change of 1.04 J/m², against a bar of 0.45 and 0.54 for predicting no change"}}, "known_limit": "Against measurements of liquid metals on crystals with a gap, this method's works of separation did worse than predicting no change. They are those of ideal, clean faces, and can be many times the measured ones, above all on diamond, SiC and nitrides.", "warnings": ["Nothing tests how far the two crystals would react in time, or whether this interface could be grown. Other faces, endings or oxygen contents can give very different values."], "caution": "Some of these results are doubtful; see the notes after them.", "substrate": {"formula": "SnS", "space_group": "Pnma", "lattice_lengths_A": [11.164, 3.962, 4.426], "face": "(100)", "cells_in_the_ending": 1, "outer_planes_before_relaxing": "Sn, S at 0.3 Å, S at 2.6 Å, Sn at 2.9 Å", "on_the_relaxed_bare_face": "each element's outermost atom lies at a depth of 0.0 Å for Sn and 0.4 Å for S", "hse06_gap_eV": 1.13, "r2scan_rvv10_gap_without_spin_orbit_coupling_eV": 1.05, "spin_orbit_coupling_included": true, "bare_ionisation_energy_eV": 4.7, "bare_electron_affinity_eV": 3.57}, "film": {"formula": "CuAl2", "space_group": "I4/mcm", "lattice_lengths_A": [5.99, 5.99, 4.791], "face": "(101)", "cells_in_the_ending": 1, "outer_planes_before_relaxing": "Al, Cu at 0.3 Å, Al at 0.7 Å, Al at 1.9 Å", "on_the_relaxed_bare_face": "each element's outermost atom lies at a depth of 0.0 Å for Al and 0.3 Å for Cu", "note": "The lattice lengths are the unstrained crystal's, and the bare levels the strained film's.", "bare_work_function_eV": 4.61}, "fit": "3 cells of CuAl₂(101) on 4 of SnS(100), with [10-1] along [010], in 70.1 Å² and 127 atoms; the film is strained by +3.3% and −1.5% in the plane and −1.0% along its normal", "values": {"electron_barrier_eV": 0.36, "hole_barrier_eV": 0.77, "work_of_separation_J_per_m2": 0.71, "shortest_distance_across_A": 2.43, "interface_dipole_eV": 0.68}, "standard_errors": {}, "definitions": {"electron_barrier_eV": "The substrate's conduction edge less the Fermi level.", "hole_barrier_eV": "The Fermi level less the substrate's valence edge.", "work_of_separation_J_per_m2": "The energy to part the interface into two relaxed slabs, with the film still strained.", "shortest_distance_across_A": "The shortest distance between an atom of the substrate and one of the film.", "interface_dipole_eV": "How far joining raises the film's levels against the substrate's, from where a common vacuum level puts them."}, "search": ["the learned potential PET-MAD, with D3's dispersion, relaxed 32 placings, and has a work of separation of 0.81 J/m² for this one", "SnS ends, before relaxing and in one cell of its face, in Sn, S at 0.3 Å, S at 2.6 Å, Sn at 2.9 Å", "CuAl₂ ends, before relaxing and in one cell of its face, in Al, Cu at 0.3 Å, Al at 0.7 Å, Al at 1.9 Å"], "other_endings": [], "bonding": "shortest distance across 2.43 Å (Al–S, the film's atom first); contacts within 1.17 times their covalent radii and 0.7 Å of both atoms' shortest: Al–S 2.9 per nm² at 2.43–2.46 Å, Cu–Sn 4.3 per nm² at 2.64–2.89 Å, Al–Sn 1.4 per nm² at 2.98 Å", "structure": {"cell_A": [[-7.924, 0.0, 0.0], [-3.962, -8.852, 0.0], [0.0, 0.0, 48.0]], "symbols": "Sn S S Sn Sn S S Sn Sn S S Sn Sn S S Sn Sn S S Sn Sn S S Sn Sn S S Sn Sn S S Sn Sn S S Sn Sn S S Sn Sn S S Sn Sn S S Sn Sn S S Sn Sn S S Sn Sn S S Sn Sn S S Sn Al Cu Al Al Cu Al Al Cu Al Al Cu Al Al Cu Al Al Cu Al Al Cu Al Al Cu Al Al Cu Al Al Cu Al Al Cu Al Al Cu Al Al Cu Al Al Cu Al Al Cu Al Al Cu Al Al Cu Al Al Cu Al Al Cu Al Al Cu Al Al Cu Al", "substrate_atoms": 64, "positions_from_the_learned_potential_A": [[-4.96, -0.46, 7.23], [-6.94, -2.19, 7.6], [-8.92, -8.84, 9.8], [-6.94, -2.69, 10.15], [-4.95, -1.66, 12.84], [-6.93, -4.36, 13.19], [-4.95, -2.14, 15.43], [-6.93, -3.87, 15.78], [-4.95, -0.56, 18.43], [-6.93, -2.28, 18.77], [-4.95, -0.07, 21.02], [-6.93, -2.77, 21.36], [-4.91, -1.51, 23.88], [-6.93, -4.36, 24.34], [-4.94, -2.2, 26.71], [-6.97, -3.94, 26.95], [-1.0, -0.46, 7.23], [-2.98, -2.19, 7.6], [-4.96, -8.84, 9.8], [-2.98, -2.69, 10.15], [-0.99, -1.66, 12.84], [-2.97, -4.36, 13.19], [-0.99, -2.14, 15.43], [-2.97, -3.87, 15.78], [-0.99, -0.56, 18.43], [-2.97, -2.28, 18.77], [-0.99, -0.07, 21.02], [-2.97, -2.77, 21.36], [-1.01, -1.61, 23.97], [-2.98, -4.32, 24.25], [-0.98, -2.11, 26.56], [-2.91, -3.93, 26.85], [-4.96, -4.88, 7.23], [-6.94, -6.62, 7.6], [-4.96, -4.42, 9.8], [-6.94, -7.11, 10.15], [-4.95, -6.08, 12.84], [-6.93, -8.78, 13.19], [-4.95, -6.57, 15.43], [-6.93, -8.3, 15.78], [-4.95, -4.98, 18.43], [-6.93, -6.71, 18.77], [-4.95, -4.5, 21.02], [-6.93, -7.2, 21.36], [-4.95, -6.1, 23.97], [-6.92, -8.72, 24.29], [-4.9, -6.48, 26.55], [-6.85, -8.28, 27.15], [-8.92, -4.88, 7.23], [-2.98, -6.62, 7.6], [-8.92, -4.42, 9.8], [-10.91, -7.11, 10.15], [-8.91, -6.08, 12.84], [-10.9, -8.78, 13.19], [-8.91, -6.57, 15.43], [-10.9, -8.3, 15.78], [-8.91, -4.98, 18.43], [-10.9, -6.71, 18.77], [-8.91, -4.5, 21.02], [-10.9, -7.2, 21.36], [-8.91, -6.03, 23.99], [-10.88, -8.74, 24.35], [-9.01, -6.41, 26.85], [-10.92, -8.32, 26.98], [-10.26, -8.29, 40.77], [-8.4, -6.7, 40.57], [-2.8, -5.66, 40.19], [-4.4, -7.61, 39.04], [-6.73, -6.64, 38.66], [-9.06, -7.62, 38.32], [-2.75, -5.74, 37.18], [-5.15, -6.68, 36.82], [-7.53, -5.73, 36.48], [-9.12, -7.6, 35.33], [-3.58, -6.66, 34.98], [-9.92, -4.65, 34.64], [-7.55, -5.72, 33.49], [-9.94, -6.68, 33.16], [-4.38, -5.69, 32.82], [-9.98, -4.66, 31.66], [-8.38, -6.63, 31.32], [-10.72, -7.62, 31.0], [-4.41, -5.74, 29.91], [-6.69, -6.74, 29.57], [-8.8, -5.45, 29.12], [-6.3, -5.34, 40.77], [-4.44, -3.75, 40.57], [-6.77, -2.71, 40.19], [-8.36, -4.66, 39.04], [-2.77, -3.69, 38.66], [-5.1, -4.67, 38.32], [-6.71, -2.79, 37.18], [-9.11, -3.73, 36.82], [-3.57, -2.78, 36.48], [-5.16, -4.65, 35.33], [-7.54, -3.71, 34.98], [-5.96, -1.7, 34.64], [-3.6, -2.78, 33.45], [-5.96, -3.72, 33.13], [-8.36, -2.82, 32.79], [-6.02, -1.72, 31.63], [-4.42, -3.67, 31.21], [-6.77, -4.65, 30.93], [-8.33, -2.75, 29.79], [-2.74, -3.84, 29.43], [-4.78, -2.26, 29.12], [-2.34, -2.38, 40.77], [-0.47, -0.8, 40.57], [-6.77, -8.61, 40.19], [-4.4, -1.71, 39.04], [-6.73, -0.74, 38.66], [-1.14, -1.72, 38.32], [-6.71, -8.69, 37.18], [-5.15, -0.78, 36.82], [-11.5, -8.69, 36.48], [-1.19, -1.7, 35.33], [-3.58, -0.76, 34.98], [-5.96, -7.6, 34.64], [-11.52, -8.7, 33.52], [-2.02, -0.81, 33.16], [-8.39, -8.71, 32.81], [-6.0, -7.58, 31.79], [-0.42, -0.79, 31.34], [-2.74, -1.74, 30.9], [-8.35, -8.64, 29.96], [-6.72, -0.72, 29.41], [-4.92, -8.36, 29.38]], "relaxed_positions_A": [[-4.96, -0.46, 7.23], [-6.94, -2.19, 7.6], [-8.92, -8.84, 9.8], [-6.94, -2.69, 10.15], [-4.95, -1.66, 12.84], [-6.93, -4.36, 13.19], [-4.95, -2.14, 15.43], [-6.93, -3.87, 15.78], [-4.95, -0.56, 18.43], [-6.93, -2.28, 18.77], [-4.95, -0.07, 21.02], [-6.93, -2.77, 21.36], [-4.9, -1.5, 23.87], [-6.91, -4.35, 24.35], [-4.94, -2.15, 26.69], [-6.98, -3.9, 26.94], [-1.0, -0.46, 7.23], [-2.98, -2.19, 7.6], [-4.96, -8.84, 9.8], [-2.98, -2.69, 10.15], [-0.99, -1.66, 12.84], [-2.97, -4.36, 13.19], [-0.99, -2.14, 15.43], [-2.97, -3.87, 15.78], [-0.99, -0.56, 18.43], [-2.97, -2.28, 18.77], [-0.99, -0.07, 21.02], [-2.97, -2.77, 21.36], [-1.01, -1.58, 23.93], [-2.99, -4.31, 24.21], [-0.97, -2.11, 26.5], [-2.91, -3.91, 26.85], [-4.96, -4.88, 7.23], [-6.94, -6.62, 7.6], [-4.96, -4.42, 9.8], [-6.94, -7.11, 10.15], [-4.95, -6.08, 12.84], [-6.93, -8.78, 13.19], [-4.95, -6.57, 15.43], [-6.93, -8.3, 15.78], [-4.95, -4.98, 18.43], [-6.93, -6.71, 18.77], [-4.95, -4.5, 21.02], [-6.93, -7.2, 21.36], [-4.94, -6.1, 23.96], [-6.93, -8.69, 24.29], [-4.87, -6.52, 26.54], [-6.89, -8.19, 27.15], [-8.92, -4.88, 7.23], [-2.98, -6.62, 7.6], [-8.92, -4.42, 9.8], [-10.91, -7.11, 10.15], [-8.91, -6.08, 12.84], [-10.9, -8.78, 13.19], [-8.91, -6.57, 15.43], [-10.9, -8.3, 15.78], [-8.91, -4.98, 18.43], [-10.9, -6.71, 18.77], [-8.91, -4.5, 21.02], [-10.9, -7.2, 21.36], [-8.93, -5.99, 23.98], [-10.88, -8.74, 24.31], [-9.04, -6.34, 26.86], [-10.91, -8.38, 26.98], [-10.23, -8.34, 40.83], [-8.37, -6.75, 40.64], [-2.78, -5.71, 40.25], [-4.37, -7.67, 39.11], [-6.71, -6.69, 38.73], [-9.03, -7.68, 38.38], [-2.72, -5.79, 37.25], [-5.12, -6.74, 36.88], [-7.51, -5.79, 36.55], [-9.09, -7.66, 35.4], [-3.55, -6.72, 35.05], [-9.9, -4.71, 34.7], [-7.51, -5.78, 33.56], [-9.93, -6.71, 33.22], [-4.38, -5.72, 32.87], [-9.97, -4.66, 31.69], [-8.38, -6.62, 31.37], [-10.76, -7.58, 31.05], [-4.43, -5.68, 29.91], [-6.72, -6.69, 29.61], [-8.87, -5.47, 29.16], [-6.27, -5.39, 40.83], [-4.41, -3.8, 40.64], [-6.74, -2.76, 40.25], [-8.33, -4.72, 39.11], [-2.74, -3.74, 38.73], [-5.07, -4.73, 38.38], [-6.69, -2.84, 37.25], [-9.08, -3.79, 36.88], [-3.54, -2.84, 36.55], [-5.13, -4.71, 35.4], [-7.51, -3.76, 35.05], [-5.93, -1.76, 34.7], [-3.56, -2.84, 33.54], [-5.94, -3.76, 33.19], [-8.34, -2.83, 32.84], [-6.01, -1.71, 31.69], [-4.43, -3.65, 31.28], [-6.81, -4.63, 31.0], [-8.37, -2.74, 29.85], [-2.77, -3.79, 29.48], [-4.8, -2.24, 29.11], [-2.31, -2.44, 40.83], [-0.45, -0.85, 40.64], [-6.74, -8.66, 40.25], [-4.37, -1.77, 39.11], [-6.71, -0.79, 38.73], [-1.11, -1.78, 38.38], [-6.69, -8.74, 37.25], [-5.12, -0.84, 36.88], [-11.47, -8.74, 36.55], [-1.17, -1.76, 35.4], [-3.55, -0.81, 35.05], [-5.93, -7.66, 34.7], [-11.48, -8.74, 33.57], [-2.0, -0.84, 33.22], [-8.36, -8.71, 32.87], [-6.0, -7.61, 31.82], [-0.42, -0.76, 31.39], [-2.78, -1.71, 30.98], [-8.36, -8.61, 29.99], [-6.74, -0.72, 29.49], [-4.95, -8.34, 29.41]], "largest_force_eV_per_A": 0.023}, "notes_on_the_results": {"warnings": ["The comparison with measurements had no search of the whole zone, and took every spin–orbit shift from r²SCAN, so it doesn't test how the edges of SnS are found here."]}, "run_times": ["structure search with the learned potential PET-MAD and D3 (127 atoms): 203 s on 16 vCPUs (AMD EPYC).", "r²SCAN+rVV10 potentials and edges of a bulk crystal in our DFT code (8 atoms): 8 s on 16 vCPUs (Intel Xeon).", "HSE06 band edges of a bulk crystal in our DFT code (8 atoms): 20 s on 16 vCPUs (Intel Xeon).", "r²SCAN+rVV10 relaxation of a slab in our DFT code, 3 runs (63 to 127 atoms): 76 to 222 s each on 16 vCPUs (AMD EPYC, Intel Xeon).", "r²SCAN+rVV10 single point of a slab in our DFT code, 3 runs (63 to 127 atoms): 79 to 485 s each on 16 vCPUs (Intel Xeon).", "HSE06 band edges of SnS, at listed points and over the zone, in our DFT code (8 atoms): 13 s on 16 vCPUs (AMD EPYC)."]}